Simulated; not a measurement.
{"formula": "Mn4B3", "space_group": "Pnma", "property": "Bader charges", "method": {"name": "r²SCAN, with Bader's analysis of the density", "program": "our DFT code", "known_error": "In our tests on over 100 crystals, our DFT code's and VASP's mean charges of an element differed by 0.01 e in the median, and by about 0.3 e at most, in perchlorates, where our DFT code's match a calculation with all the electrons."}, "notes": ["Sites are numbered by element in the order of the structure's list, and are given only where an element's atoms differ by 0.05 e or more.", "A Bader charge is not an oxidation state: in a salt it's usually smaller, and in an alloy it also counts how the atoms share the space.", "Our own script averages the atoms' charges, and gives any maximum of the density on a bond between two like atoms of a non-metal or metalloid to those atoms.", "Electrons between the atoms, as in an electride, count as an atom's unless the density has a maximum there.", "The remaining notes are on the crystal's structure and ground state.", "r²SCAN can give a metal moments that are too large, or that the real one lacks, and can choose the wrong order."], "caution": "The crystal's structure or ground state is in some doubt; see the notes after the results.", "structure": {"cell": {"a": 12.371, "b": 2.983, "c": 6.77}, "sites": [["Mn", "4c", 0.0502, 0.25, 0.2484], ["Mn", "4c", 0.1272, 0.25, 0.8444], ["Mn", "4c", 0.3018, 0.25, 0.6249], ["Mn", "4c", 0.3461, 0.25, 0.0102], ["B", "4c", 0.0237, 0.25, 0.5611], ["B", "4c", 0.24, 0.25, 0.3224], ["B", "4c", 0.4624, 0.25, 0.521]], "relaxed_in": "r²SCAN", "starting_structure": "a guess, made by putting other elements into another crystal's structure, and relaxing or resizing it with learned potentials"}, "values": {"mean_charges_e": {"Mn": 0.59, "B": -0.79}, "charges_of_unlike_sites_e": {"Mn1": 0.67, "Mn2": 0.71, "Mn3": 0.3, "Mn4": 0.69, "B1": -0.72, "B2": -0.94, "B3": -0.7}, "mean_basin_volumes_Å3": {"Mn": 9.4, "B": 8.3}}, "ground_state": {"method": "r²SCAN", "program": "our DFT code", "energy_above_hull_meV_per_atom": 78, "magnetic_order": "antiferromagnetic"}, "notes_on_the_results": {"notes": ["The remaining notes are on the crystal's structure and ground state.", "Learned potentials relaxed some other structures of this formula and put them higher, and DFT didn't calculate them, so one may still be lower.", "In its magnetic order, a distortion shifts atoms by up to 0.03 Å, which is averaged out in the structure that is given."]}, "run_times": {"this_property": ["Our DFT code, r²SCAN single point with Bader charges (56 atoms, 198 k-points, spin-polarised): 6.8 min on 16 vCPUs (AMD EPYC)."]}}